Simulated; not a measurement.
{"property": "local vibrational modes of a defect", "host": "zinc-blende ZnSe", "formula": "ZnSe", "defect": "Li on a site of Zn paired with a vacancy of Zn", "symbol": "Li_Zn–v_Zn", "charge": "-1", "space_group_of_the_host": "F-43m", "series": ["Local modes of Li on a site of Zn paired with another defect, in zinc-blende ZnSe", "Local modes of Li_Zn–v_Zn in zinc-blende ZnSe, by charge", "Local modes of Li_Zn–v_Zn(-1) across hosts"], "method": "Every value is calculated by DFT, and not measured, in the plane-wave PAW program VASP 6.6.1, and is in the meta-GGA r²SCAN unless it's under another method's name. The cell has 64 sites, on the lattice of r²SCAN in our DFT code, with a shifted 2×2×2 k-mesh, a cutoff of 500 eV and the PAW files Li_sv_GW, Se_GW and Zn_GW. Its charge has a uniform background, and its forces no correction for that. Each run began with a rough one in PBEsol, from neutral atoms, whose mismatch in charge can set off a BRMIX warning there. The form and spin that it starts from were the lowest at this charge in HSE06, in a search of many sites, shapes and spins in our DFT code, on an earlier build, in which this charge is stable for some Fermi levels. That leaves out states whose carrier spreads into the host's bands. Such a search misses a lower form in about 4% of cases. r²SCAN relaxed that start, and moved the light atom (Li#1) by ±0.02 Å along three axes. The other force constants began as the perfect supercell's in r²SCAN, with guessed springs for new bonds. Those that a local mode needs were then calculated, by further moves along it, until at least 95% of it lay along calculated moves. That analysis is by our own code. To compare methods, r²SCAN, the screened hybrid HSE06 and the GGAs PBEsol and RPBE were each set to relax the defect in a cell of 64 sites with one k-point, and to move it there along the highest of those modes, up to three (only the highest of a degenerate set), allowing for a small change in their shape. All keep that one lattice. Each method's own would change its values. There is no dispersion term, spin–orbit coupling, temperature or zero-point expansion of the lattice.", "lab_check": "For modes of heavier atoms, r²SCAN passed a check against 45 measured lines in semiconductors, with none in an oxide. It found no mode for one. Its harmonic values of the rest were 2.0% off on average and 9% at worst, and its changes between defects in one host were 8% off, with the right sign in 269 of the 270 that were over 3%. HSE06 was about 2% off, and PBEsol and RPBE 3 to 4% too low. Over both H and heavier atoms, 45 isotope shifts were 4.6% off. Most of the measured lines were read in abstracts, reviews and tables, and no mode in a gap of the host's bands was among them.", "known_error": "No larger cell was tried in this host. In silicon, a cell of this size with this k-mesh mostly gave wavenumbers up to 3% lower than one of 216 sites, and another structure for H beside Pt or Ag. Harder PAW files at 950 eV changed 115 defects' modes by 0.5% on average and 7% at most. Moving every atom changed three defects' by at most 0.2%. A mode near a band's edge can count as local in one cell and not in another, and one can be missed if it's weakly localised, above all in a gap, or if it lies mostly on a displaced neighbour. Under 1,000 cm⁻¹ HSE06's values, which come from its forces, are now and then rough. ", "definitions": "A local mode here lies outside the perfect crystal's phonon bands (over 1% above their top, or in a gap and 2.5% clear of them), and has at least 30% of its kinetic energy on the light atoms and their neighbours. The defect's other atoms may have modes of their own, which are given apart, and only where they were calculated and lie over 2% above the bands. The point group is that of the atoms within about 3 Å of the defect, to 0.05 Å. Modes that it makes degenerate are given as one, at their mean, since the cell's shape and its k-points can split them, and can lower the point group too. Wavenumbers are harmonic unless they're called anharmonic, and are for each element's commonest isotope. Whether a mode shows in infrared absorption or Raman scattering isn't calculated. A light atom's force constants and own wavenumbers are with every other atom held, along its three principal axes, and aren't lines of a spectrum. Its quartiles are those of the wavenumbers among which its kinetic energy along that axis is shared once all atoms move. Inside the host's bands these are rough, since they rest mostly on the perfect crystal's force constants, and are no sharp lines. A small v is a vacancy.", "notes": ["RPBE has no values, as by our test it relaxed to another structure, or put the unpaired electrons elsewhere."], "structure_in_r²SCAN": {"shape": "One Li lies on a 4-fold site of Zn, with 4 Se at 2.44 to 3.11 Å. A 4-fold site of Zn is empty, 3.91 Å from the Li. Of the host's other atoms, these have drawn together: Se–Se from 4.01 to 2.43 Å. Of the host's other atoms, these have drawn apart: Zn–Se from 2.45 to 3.70 Å.", "point_group": "Cs", "atoms_Å": {"Li#1": "0.000 0.000 0.000", "Se#2": "-1.334 1.399 -1.490", "Se#3": "-1.334 -1.490 1.399", "Se#4": "1.468 -1.439 -1.439", "Se#5": "1.561 3.602 3.601", "Se#6": "1.613 1.883 1.883"}, "largest_force_left_eV/Å": 0.008}, "electrons_in_r²SCAN": {"net_spin_μB": 0, "least_gap_within_one_spin_at_the_k_point_eV": 1.38, "energies_of_other_net_spins_above_it_unrelaxed_with_64_sites_and_one_k_point_eV": {"2 μB": 1.64}}, "top_of_the_host's_phonon_bands_in_r²SCAN": "248 cm⁻¹, from the force constants of a perfect cell of 216 sites. Those lack the long-range field of the longest longitudinal optical waves, which may lie higher, or in a gap. Without that field a gap among the optical bands can also close, and a mode in it then isn't listed.", "local_modes": [{"r²SCAN_wavenumber_cm⁻¹": 417, "degeneracy": 1, "lies": "68% above the host's phonon bands", "shares_of_its_kinetic_energy": {"Li#1": 0.94, "Se#2": 0.03, "Se#3": 0.03}, "moves_for_a_longest_of_1": {"Li#1": "0.00 -0.71 0.71", "Se#2": "-0.03 0.03 -0.03", "Se#3": "0.03 0.03 -0.03"}, "changes_of_bonds_with_those_moves": {"Li#1–Se#3": -0.89, "Li#1–Se#2": 0.89}, "direction_of_Li#1's_move": "0° from a ⟨110⟩ direction", "isotopes_in_r²SCAN": [{"change": "⁶Li in place of ⁷Li at Li#1", "wavenumber_cm⁻¹": 449, "shift_cm⁻¹": 31.5}], "by_method_with_64_sites_and_one_k_point_cm⁻¹": {"r²SCAN": 420, "HSE06": 423, "PBEsol": 402}, "methods'_range_as_%_of_their_mean": 5.0}, {"r²SCAN_wavenumber_cm⁻¹": 364, "degeneracy": 1, "lies": "47% above the host's phonon bands", "shares_of_its_kinetic_energy": {"Li#1": 0.93, "Se#4": 0.03}, "moves_for_a_longest_of_1": {"Li#1": "-0.91 0.29 0.29", "Se#4": "0.03 -0.03 -0.03"}, "changes_of_bonds_with_those_moves": {"Li#1–Se#3": -0.53, "Li#1–Se#2": -0.53, "Li#1–Se#4": 0.92}, "direction_of_Li#1's_move": "24° from a ⟨100⟩ direction", "isotopes_in_r²SCAN": [{"change": "⁶Li in place of ⁷Li at Li#1", "wavenumber_cm⁻¹": 391, "shift_cm⁻¹": 27.2}], "by_method_with_64_sites_and_one_k_point_cm⁻¹": {"r²SCAN": 371, "HSE06": 373, "PBEsol": 351}, "methods'_range_as_%_of_their_mean": 6.1}], "light_atoms_in_r²SCAN": [{"atom": "Li#1", "neighbours_Å": {"Se#3": 2.441, "Se#2": 2.441, "Se#4": 2.509}, "principal_axes": [{"axis": "0.00 -0.71 0.71", "force_constant_eV/Å²": 4.25, "own_wavenumber_cm⁻¹": 406, "quartiles_cm⁻¹": [420, 420, 420]}, {"axis": "0.91 -0.29 -0.29", "force_constant_eV/Å²": 3.2, "own_wavenumber_cm⁻¹": 352, "quartiles_cm⁻¹": [360, 360, 360]}, {"axis": "0.41 0.65 0.64", "force_constant_eV/Å²": 1.01, "own_wavenumber_cm⁻¹": 198, "quartiles_cm⁻¹": [160, 220, 230]}]}], "bonds_by_method_with_64_sites_and_one_k_point_Å": {"mean from Li#1 to Se#3, Se#2 and Se#4": {"r²SCAN": 2.463, "HSE06": 2.446, "PBEsol": 2.47}}, "host_crystal": {"primitive_cell_Å": ["2.8333 -2.8333 0.0000", "-2.8333 0.0000 -2.8333", "2.8333 2.8333 0.0000"], "supercell_matrices": {"64 sites": [[-2, 0, 2], [-2, 0, -2], [-2, -4, -2]]}}, "run_times": ["r²SCAN relaxation, force constants and local modes, in VASP, in the small cell, on a 2×2×2 k-mesh (63 atoms): 14,541 s on 32 vCPUs (AMD EPYC).", "r²SCAN relaxation and displacements, in VASP, in the small cell (63 atoms): 1,088 s on 16 vCPUs (AMD EPYC).", "HSE06 relaxation and displacements, in VASP, in the small cell (63 atoms): 5,494 s on 32 vCPUs (Intel Xeon).", "PBEsol relaxation and displacements, in VASP, in the small cell (63 atoms): 407 s on 16 vCPUs (AMD EPYC).", "RPBE relaxation and displacements, in VASP, in the small cell (63 atoms): 532 s on 16 vCPUs (AMD EPYC).", "r²SCAN single point at another spin, in VASP, in the small cell (63 atoms): 159 s on 32 vCPUs (AMD EPYC)."]}